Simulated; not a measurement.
{"material": "amorphous Si₆₆Y₂₃La₁₁ oxide", "family": "silicate, aluminate and oxynitride glasses", "design": {"Al": 0, "Mg": 0, "Sr": 0, "La": 11, "Y": 23, "Sc": 0, "Ta": 0, "Ti": 0, "nitrogen": 0}, "nominal_atomic_percent": {"Si": 23.32, "Y": 8.13, "La": 3.89, "O": 64.66}, "method": "One small cell of this glass, which a learned potential quenched from the melt. r²SCAN in the DFT code relaxed the atoms without spin, in a cell whose volume the potential had set, and HSE06 was run on the result. A gap lies between a cell's highest filled and lowest empty levels at Γ, so tail and defect states count. The formation energy is from the elements' crystals and O₂ and N₂ molecules, with no correction. The quench is many orders of magnitude faster than any real melt's, and the glass has no hydrogen or pores, so a deposited film may be denser or lighter. This composition may crystallise or unmix when it is really melted.", "check_against_measurements": "None of these values has been checked against measurements.", "atoms_in_the_cell": {"La": 3, "O": 53, "Si": 19, "Y": 7}, "shows_crystalline_order": false, "formation_energy_ev_per_atom": -3.214, "r2scan_gap_ev": 4.94, "hse06_gap_ev": 6.094, "relaxation": {"converged": true, "steps": 8, "energy_change_ev": -0.093, "largest_force_left_ev_per_angstrom": 0.043}, "structure_from_the_learned_potential": {"cubic_cell_side_angstrom": 10.56, "positions_angstrom": {"La": [[4.69, 1.936, 7.704], [2.018, 8.432, 5.618], [1.608, 4.195, 0.696]], "O": [[9.597, 0.815, 0.834], [6.502, 7.649, 2.543], [1.642, 4.322, 7.746], [8.847, 7.001, 7.113], [5.883, 4.979, 4.896], [0.207, 7.026, 5.316], [1.234, 3.952, 5.043], [9.435, 3.058, 3.961], [0.188, 10.435, 9.177], [0.423, 4.968, 2.768], [4.075, 8.719, 2.614], [7.842, 8.797, 8.811], [6.0, 9.793, 4.131], [4.538, 3.672, 3.137], [0.457, 10.135, 6.384], [5.083, 7.14, 10.419], [3.919, 3.732, 0.382], [9.868, 4.718, 6.538], [3.55, 6.712, 4.227], [8.468, 3.621, 0.193], [4.268, 4.779, 7.836], [1.994, 0.808, 4.712], [6.878, 2.778, 4.102], [7.091, 1.186, 10.388], [0.154, 0.023, 3.119], [10.434, 5.329, 10.388], [2.443, 0.453, 1.877], [5.376, 1.867, 1.615], [2.775, 5.948, 9.621], [2.66, 0.755, 7.343], [3.026, 6.563, 1.486], [7.264, 8.807, 6.271], [0.499, 2.187, 6.71], [6.656, 3.228, 8.832], [2.754, 8.554, 10.239], [9.062, 1.816, 8.983], [1.2, 2.513, 2.839], [8.267, 0.821, 3.045], [1.023, 2.099, 10.217], [8.647, 6.066, 1.628], [9.022, 8.959, 1.891], [2.714, 6.685, 7.045], [8.484, 1.215, 5.698], [8.626, 6.117, 4.496], [6.171, 4.521, 1.287], [4.532, 0.578, 9.995], [1.596, 8.024, 3.186], [5.846, 0.337, 6.676], [4.591, 8.6, 5.994], [7.797, 6.071, 9.878], [6.264, 6.756, 7.727], [4.587, 2.766, 5.648], [6.064, 9.878, 1.354]], "Si": [[5.702, 0.731, 0.538], [9.496, 6.187, 5.886], [8.269, 1.906, 4.275], [1.534, 0.901, 3.103], [4.975, 3.447, 1.576], [3.467, 7.177, 10.551], [1.441, 0.888, 6.303], [2.787, 5.439, 8.052], [7.502, 7.781, 7.573], [0.648, 3.809, 6.552], [5.653, 9.023, 2.75], [5.428, 3.442, 4.51], [10.275, 1.182, 9.97], [3.079, 7.442, 2.885], [5.863, 9.585, 5.774], [8.89, 5.234, 0.203], [9.365, 10.527, 2.201], [0.365, 3.648, 3.69], [7.767, 2.53, 9.758]], "Y": [[9.051, 10.553, 7.354], [2.391, 0.062, 10.276], [10.175, 7.066, 3.047], [5.776, 5.216, 9.514], [7.007, 5.58, 3.082], [4.761, 6.386, 6.105], [7.465, 8.043, 0.403]]}}, "structure_relaxed_by_dft": {"cubic_cell_side_angstrom": 10.56, "positions_angstrom": {"La": [[4.686, 1.918, 7.674], [2.044, 8.432, 5.628], [1.602, 4.142, 0.691]], "O": [[9.646, 0.775, 0.821], [6.459, 7.639, 2.525], [1.634, 4.328, 7.749], [8.848, 7.003, 7.118], [5.927, 4.994, 4.916], [0.2, 7.022, 5.309], [1.241, 3.981, 5.038], [9.468, 3.043, 3.98], [0.177, 10.432, 9.117], [0.411, 4.964, 2.75], [4.054, 8.725, 2.655], [7.834, 8.768, 8.832], [6.022, 9.776, 4.135], [4.6, 3.779, 3.12], [0.431, 10.155, 6.34], [5.077, 7.096, 10.428], [3.921, 3.728, 0.392], [9.862, 4.717, 6.541], [3.536, 6.704, 4.245], [8.505, 3.627, 0.181], [4.241, 4.783, 7.85], [2.003, 0.834, 4.699], [6.891, 2.805, 4.09], [7.095, 1.199, 10.454], [0.137, 0.061, 3.14], [10.45, 5.356, 10.388], [2.419, 0.455, 1.875], [5.367, 1.885, 1.661], [2.744, 5.932, 9.643], [2.655, 0.73, 7.306], [3.032, 6.55, 1.516], [7.268, 8.805, 6.294], [0.501, 2.198, 6.697], [6.646, 3.198, 8.852], [2.765, 8.532, 10.258], [9.043, 1.795, 8.989], [1.211, 2.533, 2.82], [8.254, 0.842, 3.018], [1.028, 2.075, 10.201], [8.641, 6.09, 1.607], [9.021, 8.969, 1.906], [2.698, 6.696, 7.072], [8.471, 1.203, 5.67], [8.617, 6.104, 4.5], [6.2, 4.508, 1.228], [4.534, 0.61, 10.021], [1.59, 8.025, 3.202], [5.854, 0.339, 6.657], [4.597, 8.592, 5.985], [7.816, 6.069, 9.858], [6.262, 6.739, 7.715], [4.567, 2.796, 5.619], [6.034, 9.879, 1.369]], "Si": [[5.688, 0.751, 0.577], [9.489, 6.185, 5.886], [8.271, 1.917, 4.259], [1.526, 0.918, 3.103], [4.993, 3.466, 1.564], [3.463, 7.153, 0.017], [1.432, 0.894, 6.278], [2.769, 5.449, 8.076], [7.495, 7.768, 7.591], [0.652, 3.817, 6.542], [5.634, 9.022, 2.76], [5.44, 3.473, 4.512], [10.283, 1.162, 9.942], [3.071, 7.438, 2.901], [5.867, 9.574, 5.774], [8.909, 5.243, 0.185], [9.368, 10.539, 2.206], [0.383, 3.655, 3.688], [7.768, 2.525, 9.781]], "Y": [[9.055, 10.548, 7.322], [2.407, 0.044, 10.292], [10.177, 7.06, 3.055], [5.793, 5.199, 9.495], [6.989, 5.561, 3.053], [4.75, 6.363, 6.115], [7.457, 8.02, 0.419]]}}, "run_times": ["a learned potential's quench at 7 K/ps in LAMMPS, 4 melts to a run, 4 runs (399 atoms): 2,894 to 4,632 s each on 4 vCPUs (AMD EPYC).", "a learned potential's quench of 6 small cells in LAMMPS (82 atoms): 246 s on 4 vCPUs (AMD EPYC).", "r²SCAN relaxation, 6 runs (82 atoms): 25 to 73 s each on 16 vCPUs (AMD EPYC, Intel Xeon).", "r²SCAN single point, 6 runs (82 atoms): 8 to 16 s each on 16 vCPUs (Intel Xeon).", "HSE06 single point, 6 runs (82 atoms): 26 to 38 s each on 16 vCPUs (Intel Xeon)."]}